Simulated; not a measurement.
{"series": "Clusters of 6 atoms on bare TiN(100)", "what_changes": "the metal", "about": "These values are gathered from the members' own records, and the series may have further members that aren't given here. A pair of members is compared in the methods that have both. The methods disagree on it if two put it in opposite orders, each by more than any stated margin, and it's otherwise too close to tell if one is within that margin. Signs are counted likewise. A percentage is null where the mean size is within the margin. Agreement between methods doesn't show that they're right.", "quantities": [{"quantity": "heaped less flat, for the whole cluster (positive if flat is lower), in eV", "methods_and_checks": ["Slab DFT in our DFT code, on the lowest flat and heaped clusters that a search with learned potentials and DFT found. Each semilocal method relaxed those, and any hybrid's or VASP's values are single points. A positive binding is a gain. One that breaks or much stretches a bond of the slab counts as reacted, and is used only where no other was found, or where most clusters react. A cluster is heaped if an atom sits on top of others, or stands over 1.2 Å above one and clearly further from the slab, so an upright one counts. Any other is called flat, and can be tilted, puckered or even three-dimensional. Either may be a saddle. This method missed our own marks against measurements. In r²SCAN+rVV10, dimers' binding on metals had a median error of 47% (0.09 eV; always guessing the measured median gives 34%), too strong in 6 of 14, with the right sign in 10 of 11 changes over 0.1 eV. Lone atoms' binding, nearly all on metals, had a median error of 26% (0.53 eV; always guessing the measured median gives 15%), too strong in 21 of 26, with the right sign in 48 of 62 changes over 0.1 eV. Whether the flat cluster of six is the lower gave the observed wetting in 50 of 59 pairs, and wrongly said 'wets' in 9 and 'does not wet' in 0, while guessing that metals alone are wetted gets 50. No nitride, silica or passivated face was among these. The search can miss a form's lowest cluster, and the slab, its mesh or a sheet's cell can be too small. A search of twice the effort from another seed, on 25 random pairs whose surface mostly stays intact, ended over 0.1 eV lower for 8 of 129 structures and as much higher for 1 (by at most 1.2 eV, or 11% of that one's binding against free atoms). It found 6 forms that the first hadn't, and missed 3. With a denser mesh (and a metal one layer thicker) or a wider sheet, the binding per atom of 12 clusters of four against free atoms moved by at most 0.09 eV (2%). Heaped less flat moved by at most 0.11 eV (10% of its mean size), but for one case whose new search missed the lowest heap, by 2.0 eV."], "members": [{"member": "Ag", "note": "Its own record lists doubts.", "r²SCAN+rVV10": 0.24, "PBEsol": 0.11}, {"member": "Al", "note": "Its own record lists doubts.", "r²SCAN+rVV10": 0.66, "RPBE": 0.41, "PBEsol": 0.71}, {"member": "Au", "note": "Its own record lists doubts.", "r²SCAN+rVV10": 0.74, "RPBE": 0.28, "PBEsol": 0.72}, {"member": "Co", "note": "Its own record lists doubts.", "r²SCAN+rVV10": -0.81, "RPBE": -1.02}, {"member": "Cu", "note": "Its flat form's atoms differ in height by 1.1 Å, so that form isn't a level layer.", "r²SCAN+rVV10": -0.56, "RPBE": -0.51, "PBEsol": -0.55}, {"member": "Fe", "r²SCAN+rVV10": -0.22, "RPBE": -0.75}, {"member": "In", "note": "Its own record lists doubts.", "r²SCAN+rVV10": 0.27, "RPBE": 0.05, "PBEsol": 0.18}, {"member": "Ir", "note": "Its own record lists doubts.", "r²SCAN+rVV10": -0.77, "RPBE": -1.13, "PBEsol": -0.86}, {"member": "Mg", "note": "Its own record lists doubts.", "r²SCAN+rVV10": 0.59, "RPBE": 0.16, "PBEsol": 0.47}, {"member": "Mn", "r²SCAN+rVV10": 0.14, "RPBE": -0.42, "PBEsol": -0.35}, {"member": "Mo", "note": "Its own record lists doubts.", "r²SCAN+rVV10": 0.5, "RPBE": -0.21, "PBEsol": 0.45}, {"member": "Nb", "note": "Its own record lists doubts.", "r²SCAN+rVV10": 1.6, "RPBE": 1.37, "PBEsol": 1.69}, {"member": "Ni", "r²SCAN+rVV10": -0.52, "RPBE": -0.8}, {"member": "Pd", "note": "Its own record lists doubts.", "r²SCAN+rVV10": -0.22, "RPBE": -0.27, "PBEsol": -0.27}, {"member": "Pt", "note": "Its own record lists doubts.", "r²SCAN+rVV10": 0.19, "RPBE": 0.39, "PBEsol": -0.89}, {"member": "Rh", "note": "Its own record lists doubts.", "r²SCAN+rVV10": -0.55, "RPBE": -0.73, "PBEsol": -0.86}, {"member": "Ru", "r²SCAN+rVV10": -0.36, "RPBE": -0.46, "PBEsol": -0.05}, {"member": "Sb", "r²SCAN+rVV10": -0.15, "RPBE": -0.11, "PBEsol": -0.07}, {"member": "Sn", "note": "Its own record lists doubts.", "r²SCAN+rVV10": -0.2, "RPBE": -0.61, "PBEsol": -0.06}, {"member": "Ta", "note": "Its own record lists doubts.", "r²SCAN+rVV10": 1.3, "RPBE": 0.92, "PBEsol": 1.44}, {"member": "Ti", "note": "Its own record lists doubts.", "r²SCAN+rVV10": 0.96, "RPBE": 0.89, "PBEsol": 1.08}, {"member": "W", "note": "Its own record lists doubts.", "r²SCAN+rVV10": 0.23, "RPBE": -0.39, "PBEsol": 0.31}, {"member": "Zn", "note": "Its own record lists doubts.", "r²SCAN+rVV10": 0.38, "PBEsol": 0.3}], "agreement": {"margin": 0.05, "RPBE against r²SCAN+rVV10": {"on_each_member's_sign": {"agree": 17, "disagree": 3, "too_close_to_tell": 1}, "on_each_pair's_order": {"agree": 177, "disagree": 15, "too_close_to_tell": 18}, "mean_difference": -0.274, "mean_absolute_difference_as_percent_of_the_mean_size": 54.9, "mean_absolute_difference_in_changes_between_members_as_percent_of_their_mean_size": 35.7}, "PBEsol against r²SCAN+rVV10": {"on_each_member's_sign": {"agree": 17, "disagree": 2, "too_close_to_tell": 1}, "on_each_pair's_order": {"agree": 163, "disagree": 10, "too_close_to_tell": 17}, "mean_difference": -0.0745, "mean_absolute_difference_as_percent_of_the_mean_size": 33.3, "mean_absolute_difference_in_changes_between_members_as_percent_of_their_mean_size": 38.9}}}, {"quantity": "binding per atom, against lone adatoms, in eV", "methods_and_checks": ["Slab DFT in our DFT code, on the lowest flat and heaped clusters that a search with learned potentials and DFT found. Each semilocal method relaxed those, and any hybrid's or VASP's values are single points. A positive binding is a gain. One that breaks or much stretches a bond of the slab counts as reacted, and is used only where no other was found, or where most clusters react. A cluster is heaped if an atom sits on top of others, or stands over 1.2 Å above one and clearly further from the slab, so an upright one counts. Any other is called flat, and can be tilted, puckered or even three-dimensional. Either may be a saddle. This method missed our own marks against measurements. In r²SCAN+rVV10, dimers' binding on metals had a median error of 47% (0.09 eV; always guessing the measured median gives 34%), too strong in 6 of 14, with the right sign in 10 of 11 changes over 0.1 eV. Lone atoms' binding, nearly all on metals, had a median error of 26% (0.53 eV; always guessing the measured median gives 15%), too strong in 21 of 26, with the right sign in 48 of 62 changes over 0.1 eV. Whether the flat cluster of six is the lower gave the observed wetting in 50 of 59 pairs, and wrongly said 'wets' in 9 and 'does not wet' in 0, while guessing that metals alone are wetted gets 50. No nitride, silica or passivated face was among these. The search can miss a form's lowest cluster, and the slab, its mesh or a sheet's cell can be too small. A search of twice the effort from another seed, on 25 random pairs whose surface mostly stays intact, ended over 0.1 eV lower for 8 of 129 structures and as much higher for 1 (by at most 1.2 eV, or 11% of that one's binding against free atoms). It found 6 forms that the first hadn't, and missed 3. With a denser mesh (and a metal one layer thicker) or a wider sheet, the binding per atom of 12 clusters of four against free atoms moved by at most 0.09 eV (2%). Heaped less flat moved by at most 0.11 eV (10% of its mean size), but for one case whose new search missed the lowest heap, by 2.0 eV."], "members": [{"member": "Ag", "note": "Its own record lists doubts.", "r²SCAN+rVV10": 0.68, "PBEsol": 0.7}, {"member": "Al", "note": "Its own record lists doubts.", "r²SCAN+rVV10": 0.62, "RPBE": 0.62, "PBEsol": 0.69}, {"member": "Au", "note": "Its own record lists doubts.", "r²SCAN+rVV10": 0.26, "RPBE": -0.01, "PBEsol": 0.36}, {"member": "Co", "note": "Its own record lists doubts.", "r²SCAN+rVV10": 1.23, "RPBE": 1.24}, {"member": "Cu", "note": "Its flat form's atoms differ in height by 1.1 Å, so that form isn't a level layer.", "r²SCAN+rVV10": 1.13, "RPBE": 0.85, "PBEsol": 1.14}, {"member": "Fe", "r²SCAN+rVV10": 0.91, "RPBE": 1.15}, {"member": "In", "note": "Its own record lists doubts.", "r²SCAN+rVV10": 0.57, "RPBE": 0.52, "PBEsol": 0.6}, {"member": "Ir", "note": "Its own record lists doubts.", "r²SCAN+rVV10": 1.16, "RPBE": 1.12, "PBEsol": 1.28}, {"member": "Mg", "note": "Its own record lists doubts.", "r²SCAN+rVV10": 0.65, "RPBE": 0.56, "PBEsol": 0.64}, {"member": "Mn", "r²SCAN+rVV10": 0.96, "RPBE": 1.03, "PBEsol": 1.29}, {"member": "Mo", "note": "Its own record lists doubts.", "r²SCAN+rVV10": 2.1, "RPBE": 2.16, "PBEsol": 2.38}, {"member": "Nb", "note": "Its own record lists doubts.", "r²SCAN+rVV10": 2.18, "RPBE": 2.15, "PBEsol": 2.37}, {"member": "Ni", "r²SCAN+rVV10": 1.04, "RPBE": 0.98}, {"member": "Pd", "note": "Its own record lists doubts.", "r²SCAN+rVV10": 0.75, "RPBE": 0.59, "PBEsol": 0.76}, {"member": "Pt", "note": "Its own record lists doubts.", "r²SCAN+rVV10": 0.84, "RPBE": 0.68, "PBEsol": 1.06}, {"member": "Rh", "note": "Its own record lists doubts.", "r²SCAN+rVV10": 0.79, "RPBE": 0.68, "PBEsol": 0.87}, {"member": "Ru", "r²SCAN+rVV10": 1.18, "RPBE": 1.12, "PBEsol": 1.31}, {"member": "Sb", "r²SCAN+rVV10": 0.15, "RPBE": 0.35, "PBEsol": 0.17}, {"member": "Sn", "note": "Its own record lists doubts.", "r²SCAN+rVV10": 0.21, "RPBE": 0.42, "PBEsol": 0.31}, {"member": "Ta", "note": "Its own record lists doubts.", "r²SCAN+rVV10": 2.37, "RPBE": 2.29, "PBEsol": 2.5}, {"member": "Ti", "note": "Its own record lists doubts.", "r²SCAN+rVV10": 1.37, "RPBE": 1.42, "PBEsol": 1.57}, {"member": "W", "note": "Its own record lists doubts.", "r²SCAN+rVV10": 2.63, "RPBE": 2.6, "PBEsol": 2.77}, {"member": "Zn", "note": "Its own record lists doubts.", "r²SCAN+rVV10": 0.66, "PBEsol": 0.63}], "agreement": {"margin": 0.04, "RPBE against r²SCAN+rVV10": {"on_each_member's_sign": {"agree": 20, "disagree": 0, "too_close_to_tell": 1}, "on_each_pair's_order": {"agree": 191, "disagree": 8, "too_close_to_tell": 11}, "mean_difference": -0.0276, "mean_absolute_difference_as_percent_of_the_mean_size": 9.8, "mean_absolute_difference_in_changes_between_members_as_percent_of_their_mean_size": 20.1}, "PBEsol against r²SCAN+rVV10": {"on_each_member's_sign": {"agree": 20, "disagree": 0}, "on_each_pair's_order": {"agree": 175, "disagree": 1, "too_close_to_tell": 14}, "mean_difference": 0.107, "mean_absolute_difference_as_percent_of_the_mean_size": 10.4, "mean_absolute_difference_in_changes_between_members_as_percent_of_their_mean_size": 14.1}}}, {"quantity": "energy per atom over the bulk metal, in eV", "methods_and_checks": ["Slab DFT in our DFT code, on the lowest flat and heaped clusters that a search with learned potentials and DFT found. Each semilocal method relaxed those, and any hybrid's or VASP's values are single points. A positive binding is a gain. One that breaks or much stretches a bond of the slab counts as reacted, and is used only where no other was found, or where most clusters react. A cluster is heaped if an atom sits on top of others, or stands over 1.2 Å above one and clearly further from the slab, so an upright one counts. Any other is called flat, and can be tilted, puckered or even three-dimensional. Either may be a saddle. This method missed our own marks against measurements. In r²SCAN+rVV10, dimers' binding on metals had a median error of 47% (0.09 eV; always guessing the measured median gives 34%), too strong in 6 of 14, with the right sign in 10 of 11 changes over 0.1 eV. Lone atoms' binding, nearly all on metals, had a median error of 26% (0.53 eV; always guessing the measured median gives 15%), too strong in 21 of 26, with the right sign in 48 of 62 changes over 0.1 eV. Whether the flat cluster of six is the lower gave the observed wetting in 50 of 59 pairs, and wrongly said 'wets' in 9 and 'does not wet' in 0, while guessing that metals alone are wetted gets 50. No nitride, silica or passivated face was among these. The search can miss a form's lowest cluster, and the slab, its mesh or a sheet's cell can be too small. A search of twice the effort from another seed, on 25 random pairs whose surface mostly stays intact, ended over 0.1 eV lower for 8 of 129 structures and as much higher for 1 (by at most 1.2 eV, or 11% of that one's binding against free atoms). It found 6 forms that the first hadn't, and missed 3. With a denser mesh (and a metal one layer thicker) or a wider sheet, the binding per atom of 12 clusters of four against free atoms moved by at most 0.09 eV (2%). Heaped less flat moved by at most 0.11 eV (10% of its mean size), but for one case whose new search missed the lowest heap, by 2.0 eV."], "members": [{"member": "Ag", "note": "Its own record lists doubts.", "r²SCAN+rVV10": 0.92, "PBEsol": 0.92}, {"member": "Al", "note": "Its own record lists doubts.", "r²SCAN+rVV10": 0.28, "RPBE": 0.44, "PBEsol": 0.31}, {"member": "Au", "note": "Its own record lists doubts.", "r²SCAN+rVV10": 0.72, "RPBE": 0.4, "PBEsol": 0.79}, {"member": "Co", "note": "Its own record lists doubts.", "r²SCAN+rVV10": 1.34, "RPBE": 1.26}, {"member": "Cu", "note": "Its flat form's atoms differ in height by 1.1 Å, so that form isn't a level layer.", "r²SCAN+rVV10": 1.05, "RPBE": 0.89, "PBEsol": 1.02}, {"member": "Fe", "r²SCAN+rVV10": 1.38, "RPBE": 1.27}, {"member": "Ir", "note": "Its own record lists doubts.", "r²SCAN+rVV10": 1.74, "RPBE": 1.51, "PBEsol": 1.8}, {"member": "Mg", "note": "Its own record lists doubts.", "r²SCAN+rVV10": 0.34, "RPBE": 0.53, "PBEsol": 0.36}, {"member": "Mo", "note": "Its own record lists doubts.", "r²SCAN+rVV10": 1.9, "RPBE": 1.8, "PBEsol": 1.85}, {"member": "Nb", "note": "Its own record lists doubts.", "r²SCAN+rVV10": 1.35, "RPBE": 1.4, "PBEsol": 1.36}, {"member": "Ni", "r²SCAN+rVV10": 1.15, "RPBE": 0.96}, {"member": "Pd", "note": "Its own record lists doubts.", "r²SCAN+rVV10": 0.86, "RPBE": 0.65, "PBEsol": 0.87}, {"member": "Pt", "note": "Its own record lists doubts.", "r²SCAN+rVV10": 0.98, "RPBE": 0.72, "PBEsol": 1.03}, {"member": "Rh", "note": "Its own record lists doubts.", "r²SCAN+rVV10": 1.23, "RPBE": 1.08, "PBEsol": 1.28}, {"member": "Ru", "r²SCAN+rVV10": 1.84, "RPBE": 1.71, "PBEsol": 1.91}, {"member": "Ta", "note": "Its own record lists doubts.", "r²SCAN+rVV10": 1.76, "RPBE": 1.77, "PBEsol": 1.7}, {"member": "Ti", "note": "Its own record lists doubts.", "r²SCAN+rVV10": 0.8, "RPBE": 0.94, "PBEsol": 0.81}, {"member": "W", "note": "Its own record lists doubts.", "r²SCAN+rVV10": 2.46, "RPBE": 2.28, "PBEsol": 2.33}, {"member": "Zn", "note": "Its own record lists doubts.", "r²SCAN+rVV10": 0.61, "PBEsol": 0.63}], "agreement": {"margin": 0.04, "RPBE against r²SCAN+rVV10": {"on_each_member's_sign": {"agree": 17, "disagree": 0}, "on_each_pair's_order": {"agree": 124, "disagree": 5, "too_close_to_tell": 7}, "mean_difference": -0.0924, "mean_absolute_difference_as_percent_of_the_mean_size": 12.6, "mean_absolute_difference_in_changes_between_members_as_percent_of_their_mean_size": 26.0}, "PBEsol against r²SCAN+rVV10": {"on_each_member's_sign": {"agree": 16, "disagree": 0}, "on_each_pair's_order": {"agree": 116, "disagree": 1, "too_close_to_tell": 3}, "mean_difference": 0.00813, "mean_absolute_difference_as_percent_of_the_mean_size": 3.6, "mean_absolute_difference_in_changes_between_members_as_percent_of_their_mean_size": 8.3}}}]}